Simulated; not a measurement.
{"formula": "La2Se5", "space_group": "Cmcm", "property": "plasma frequency and Fermi velocity", "method": {"name": "r²SCAN+rVV10", "program": "The DFT code and BoltzTraP2 26.3.1", "known_error": "In our tests on 28 metals, its plasma frequencies missed the measured ones by 13% in the median and were mostly too high, most of all in the magnets Fe and FeSn, at 1.7 and 2.6 times the measured."}, "notes": ["BoltzTraP2 interpolated the bands from 1224 irreducible k-points. The sums over the Fermi surface are at 300 K, without spin–orbit coupling. The plasma frequency is Drude's, unscreened. All electrons are taken to have one mean free path λ, which isn't calculated. Correlations that make electrons heavier are left out."], "caution": "Some of these results are doubtful; see the notes after them.", "values": {"plasma_frequency_eV": 5.72, "rms_fermi_velocity_1e5_m_per_s": 13.9, "resistivity_times_mean_free_path_1e-16_ohm_m2": 21.0, "lowest_plasma_frequency_eV": 0.05, "highest_plasma_frequency_eV": 7.07, "resistivity_times_mean_free_path_along_best_axis_1e-16_ohm_m2": 13.8, "resistivity_times_mean_free_path_along_worst_axis_1e-16_ohm_m2": null}, "structure": {"cell": {"a": 4.088, "b": 42.521, "c": 4.114}, "sites": [["La", "4c", 0, 0.0985, 0.25], ["La", "4c", 0, 0.3077, 0.25], ["Se", "4c", 0, 0.1737, 0.25], ["Se", "4c", 0, 0.3806, 0.25], ["Se", "4c", 0, 0.5412, 0.25], ["Se", "4c", 0, 0.75, 0.25], ["Se", "4c", 0, 0.9587, 0.25]], "relaxed_in": "r²SCAN+rVV10", "starting_structure": "a guess, made by putting other elements into another crystal's structure, and relaxing or resizing it with learned potentials"}, "ground_state": {"method": "r²SCAN+rVV10", "program": "dft", "energy_above_hull_meV_per_atom": 67, "magnetic_order": "none"}, "notes_on_the_results": {"notes": ["The plasma frequency is 7.07 eV along c, 6.95 along a and 0.05 along b, with a root mean square of 5.72. On their own k-mesh, these sums have 0.16 states per eV and atom at the Fermi level.", "The resistivity times λ is 13.8 × 10⁻¹⁶ Ω m² along c, 14.2 along a and over 100000 along b, with a harmonic mean of 21.0. A product of over 999 isn't given as a value, since it is only rough, and the k-mesh's noise can make it far too low.", "A plasma frequency under 0.2 eV may be mostly the k-mesh's noise."]}, "run_times": {"this_property": ["r²SCAN+rVV10 single point with band energies, 7 runs (14 atoms, 160 k-points): from 16 s (bands at 96 k-points) to 1.7 min (bands at 1,224 k-points) on 16 vCPUs, summing to 6.2 min.", "BoltzTraP2, band interpolation and Boltzmann transport, 4 runs (14 atoms, 6 bands): from 6 s (96 irreducible k-points) to 13 s (1,224 irreducible k-points) on 4 vCPUs (AMD EPYC), summing to 31 s.", "Together these used 1.7 vCPU-hours."]}}